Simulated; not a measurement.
{"reaction": "HfCp2Cl2 + cyclo[NHSiH2NHSiH2] → Hf(cyclo[NSiH2NHSiH2])CpCl2 + CpH", "site": "cyclo[NHSiH2NHSiH2] stands for a silazane ring of two Si. The surface is silicon nitride.", "what": "Exchange. It breaks Hf–C and H–N, and makes Hf–N and H–C.", "abbreviations": {"CpH": "cyclopentadiene, C5H6", "Cp": "cyclopentadienyl, C5H5"}, "about": "In area-selective deposition, unwanted growth often starts at a few sites or flaws of the surface that should stay bare. This is one first reaction at such a site, of a precursor, a fragment of one, an inhibitor, a co-reactant or a by-product. The second reactant is a small molecule that stands for one site of a surface, and its other groups only cap the bonds that would go on into the solid. It's free in the gas, so it lacks the solid's stiffness, crowding and neighbouring sites, and a cap that bends round and binds can set a value or a trend. Each molecule is taken as a monomer, though some dimerise, as many of Al's do. The entropies and rates are those of two free molecules, so they don't give a chance of sticking to a surface. The reaction was listed by rule, so the same pair may react faster in another way, and its molecules may never have been made. A complex may be held by a cap, and needn't be the lowest. Formulas show which atoms were joined at the start, and no multiple bonds.", "method": {"program": "PySCF 2.15.1, in Gaussian basis sets with density fitting. Elements beyond Kr have scalar-relativistic core potentials, and lighter ones no relativity.", "search": "The learned potential OrbMol-v2 searched each molecule's shapes, conformers and spins. It sought the path from random guesses with the bonds half made, and by drawing the free molecules together, and followed each saddle down on both sides. Isomers of one complex are taken to interconvert freely.", "structures": "The lowest few forms of each molecule and the lowest path's saddles were relaxed in ωB97X-D3(BJ), in def2-TZVP with def2-SVP on C and H. So were that path's intermediates, and the reactants' complex and the deepest one where the potential binds them by over 34 kJ/mol, in one whole spin. That functional also gave the harmonic vibrations (by finite differences), the dipoles, the Mayer bond orders and the Hirshfeld charges, whose free atoms are spherical, spin-restricted Hartree–Fock ones.", "energies": "Single points on those structures in def2-TZVPD, with no counterpoise correction. ωB97M-V is the main method, and each molecule has the spin that is lowest in it. Open shells are unrestricted, and so is a singlet saddle, pair's complex or molecule with a partly filled d shell, where ωB97X-D3(BJ) finds that lower. Those states were tested for stability only in that functional, from which the others start. The d⁰ molecules of Cr, Ru and Os were tested too, unless a doubt says otherwise, but are taken as open shells only where all four functionals prefer that by 8 kJ/mol or more, since exact exchange favours it. Other singlet molecules are restricted and untested. r²SCAN has no exact exchange, and usually puts barriers too low. Spin–orbit coupling is left out, but for the levels of free O, OH and halogen atoms, which are from separate first-order PBE0 runs in our DFT code.", "thermal_terms": "Ideal gases at 1 bar, of rigid rotors with unscaled harmonic vibrations, each in one conformer. The entropy of modes under about 100 cm⁻¹ is damped by Grimme's formula. All the methods share these terms.", "rates": "Transition-state theory from the free reactants over each saddle, with Eckart's tunnelling. That is in series with their meeting, as hard spheres 5 Å across, and with the products' parting, by detailed balance with such a meeting (or for a single product, with its falling apart at kT/h). They're forward rates, in the limit of high pressure, with any complex in a steady state. An error of 10 kJ/mol changes one eightfold at 300 °C. The shared entropies' error can be tenfold too, and isn't in the spread."}, "known_errors": ["Against measurements on small molecules, ωB97M-V missed three of our five marks. Its reaction enthalpies are off by 7 kJ/mol on average (8%) in 27 cases with no transition metal, which passed, and by 20 (24%) in 14 with one, which missed. Its 16 rates of abstraction are off threefold on average, which passed. Its 12 other rates are off twentyfold, and their changes between like cases by 106%, which missed. The worst are its only two of transition metals: Ti(NMe2)4 with NH3 is ten million times too slow, for no known reason, and Fe(CO)4 with H2, which changes spin, 20,000 times too fast. Its 20 activation energies are off by 7 kJ/mol (42%), which missed. In that order CCSD(T), which lacks that Ti case, is off by 6%, 16%, elevenfold, eightfold and 21%. Four more cases have no calculated rate. Nearly all the rates are of silanes and germanes, and none is of Mo, W, Ru, Rh or Ir, nor of an exchange between centres, a silylation, an addition to an oxo or a transfer of O.", "In 47 random cases with a rate, most of them small, a separate search from other random starts gave one over ten times higher in 1 (2%), by 300,000 times, and over ten times lower in 2.", "DFT refines only the potential's lowest saddle for a stage, unless that fails. ", "No site's model was checked against a measurement on a surface. So a small difference between two sites may be chance."], "molecules": {"HfCp2Cl2": {"spin": "singlet", "reacting_bonds": ["Hf–C 2.48 Å, order 0.39; summed over that group's 5 donor atoms, 1.80"], "charges_e": ["Hf +0.51"], "dipole_D": 4.73, "symmetry_number": 2}, "cyclo[NHSiH2NHSiH2]": {"spin": "singlet", "reacting_bonds": ["H–N 1.00 Å, order 0.96"], "dipole_D": 0.0, "symmetry_number": 4}, "Hf(cyclo[NSiH2NHSiH2])CpCl2": {"spin": "singlet", "reacting_bonds": ["Hf–N 2.00 Å, order 1.07"], "charges_e": ["Hf +0.61"], "dipole_D": 3.75, "symmetry_number": 1}, "CpH": {"spin": "singlet", "reacting_bonds": ["H–C 1.11 Å, order 0.92"], "dipole_D": 0.49, "symmetry_number": 2}}, "reaction_enthalpy_at_298_K_kJ_mol": {"ωB97M-V": 43.9, "PW6B95-D3(BJ)": 51.1, "PBE0-D3(BJ)": 40.9, "r²SCAN-D4": 34.7, "range": "16.4 kJ/mol, 38% of their mean size", "signs": "agree"}, "of_which_zero_point_kJ_mol": -5.7, "reaction_entropy_at_298_K_J_mol_K": 26.7, "ωB97M-V_reaction_free_energy_at_1_bar_kJ_mol": {"100 °C": 34.7, "200 °C": 33.4, "300 °C": 32.2, "400 °C": 31.3}, "paths": [{"whole_spin": "singlet", "tries": 160, "path": "The lowest found. A lower one may exist.", "stages": [{"saddle_between": "the reactants' complex and the products' complex, by descents on the potential, whose saddle is like this one", "imaginary_mode_cm-1": "1189i", "enthalpy_over_the_free_reactants_at_298_K_kJ_mol": {"ωB97M-V": 117.7, "PW6B95-D3(BJ)": 116.3, "PBE0-D3(BJ)": 103.9, "r²SCAN-D4": 100.4, "range": "17.3 kJ/mol, 16% of their mean size", "signs": "agree"}, "of_which_zero_point_kJ_mol": -9.0, "entropy_at_298_K_J_mol_K": -185.3, "parting": ["Hf–C 2.67 Å, order 0.38; summed over that group's 5 donor atoms, 0.63", "H–N 1.45 Å, order 0.25"], "forming": ["Hf–N 2.14 Å, order 0.75", "H–C 1.32 Å, order 0.58"], "charge_on_the_first_reactants_atoms_e": 0.09, "structure_Å": "Hf 0.00 0.00 0.00; C -1.38 -0.16 2.90; H -1.05 0.78 3.34; C -2.68 -0.60 2.75; H -3.57 -0.05 3.05; C -2.66 -1.86 2.02; H -3.50 -2.55 1.95; C -1.28 -2.25 1.92; H -0.93 -3.18 1.48; C -0.50 -1.18 2.35; H 0.59 -1.19 2.47; C 0.42 -2.15 -1.20; H -0.42 -2.81 -1.43; C 0.91 -1.11 -2.03; H 0.49 -0.79 -2.98; C 2.01 -0.51 -1.37; H 2.57 0.36 -1.73; C 2.22 -1.18 -0.15; H 2.97 -0.94 0.60; C 1.23 -2.20 -0.04; H 1.14 -2.90 0.78; Cl -0.32 1.78 -1.59; Cl 1.14 1.47 1.50; N -2.10 -0.36 -0.21; H -2.51 -1.26 0.85; Si -3.23 1.00 -0.09; H -2.62 2.32 0.19; H -4.29 0.77 0.92; N -3.78 0.65 -1.69; H -4.46 1.06 -2.30; Si -2.76 -0.74 -1.79; H -1.80 -0.76 -2.92; H -3.44 -2.06 -1.79"}]}], "rates": {"°C": [100, 200, 300, 400], "log10_rate_constant_cm3_per_molecule_and_s": {"ωB97M-V": [-32.2, -28.7, -26.4, -24.8], "PW6B95-D3(BJ)": [-32.0, -28.6, -26.3, -24.7], "PBE0-D3(BJ)": [-30.2, -27.2, -25.2, -23.7], "r²SCAN-D4": [-29.8, -26.8, -24.9, -23.4], "range": [2.4, 1.9, 1.5, 1.4]}, "ωB97M-V_log10_chance_per_collision": [-22.6, -19.2, -16.9, -15.3], "ωB97M-V_limited_at_300_°C_by": "a saddle", "ωB97M-V_tunnelling_factor_at_the_highest_saddle": [2.8, 1.8, 1.5, 1.3]}, "doubts": ["Some of these results are doubtful; see the notes after them."], "notes_on_the_results": {"doubts": ["cyclo[NHSiH2NHSiH2] has an imaginary mode, of 164i cm⁻¹, which is counted as real. A lower structure may lie near."]}, "run_times": ["search over shapes, conformers and spins, with the learned potential OrbMol-v2, 4 runs (10 to 23 atoms): 20 to 279 s each on 4 vCPUs (AMD EPYC).", "ωB97X-D3(BJ) relaxations and vibrations, and single points in four functionals, in PySCF, 2 runs (22 to 23 atoms): 2,091 to 5,561 s each on 16 vCPUs (AMD EPYC, Intel Xeon).", "ωB97X-D3(BJ) relaxations and vibrations, and single points in four functionals, in PySCF (10 atoms): 187 s on 8 vCPUs (AMD EPYC).", "ωB97X-D3(BJ) relaxations and vibrations, and single points in four functionals, in PySCF (11 atoms): 154 s on 4 vCPUs (AMD EPYC).", "search for a reaction's path, with the learned potential OrbMol-v2, 2 runs (33 atoms): 1,717 to 1,794 s each on 16 vCPUs (AMD EPYC).", "ωB97X-D3(BJ) saddle search and vibrations, and single points in four functionals, in PySCF (33 atoms): 4,670 s on 32 vCPUs (AMD EPYC)."]}